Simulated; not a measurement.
{"material": "P6₃/mmc MoS₂(0001) on P31c Ge₃N₄(10-10)", "family": "junctions of semiconductors and insulators", "design": {"substrate": "Ge3N4", "film": "MoS2", "fit": 1}, "method": "One abrupt interface between two stoichiometric slabs in vacuum, at 0 K, with the film strained to the substrate. Indices are on the axes of each space group's standard setting. Each crystal was relaxed beforehand in r²SCAN+rVV10 in VASP. The learned potential PET-MAD ranked its faces and endings, and with D3 chose the arrangement, and but for magnetic metals and some other magnets set the film's thinning and inner displacements and each slab's far face, which DFT holds as they are. r²SCAN+rVV10 in our DFT code (PAW, 480 eV, dipole correction) relaxed up to 6 Å on each side of the interface, and the same atoms of each slab alone, for up to three pairs of endings. The values are those of the pair with the highest work of separation less the cost of its two cuts, which is the potential's less what the bare slabs gain in DFT. Band edges are those of the unstrained bulk crystals in HSE06, plus any spin–orbit shift from r²SCAN in VASP, lined up by the atoms' potentials in each slab's middle, and followed to the interface along any field there.", "check_against_measurements": {"summary": "The valence offsets were compared with published measurements on 103 pairs, whatever face was measured, and the conduction offsets on 40, many of them derived from measured gaps. They were 0.91 and 0.93 eV off (root mean square). Half of the valence offsets were within 0.38 eV, but 19 missed by over 1 eV, and the worst by 3.9 eV. Sorted afterwards, those with a face that is said to be made neutral by a partly filled plane, or with a warning of a field, did no better than predicting no change, and those with a gap of over 6 eV were about 1.2 eV off. The work and the dipole are unchecked. About a fifth of the library was added after this comparison: most of its magnets, ordered alloys and semimetals, every crystal of over 24 atoms, and those with Pr, Nd or a noble gas.", "properties": {"valence offset": {"bar": "missed, with a mean error in a change of 0.92 eV, against a bar of 0.35 and 1.76 for predicting no change", "least_change_taken_as_resolved": "0.95 eV"}, "conduction offset": {"bar": "missed, with a mean error in a change of 0.70 eV, against a bar of 0.35 and 1.42 for predicting no change", "least_change_taken_as_resolved": "0.95 eV"}}}, "warnings": ["Only those faces of Ge₃N₄ that have small cells were tried, so it may have one of lower energy.", "Nothing tests how far the two crystals would react in time, or whether this interface could be grown. Other faces, endings or oxygen contents can give very different values."], "caution": "Some of these results are doubtful; see the notes after them.", "substrate": {"formula": "Ge3N4", "space_group": "P31c", "lattice_lengths_A": [8.207, 8.207, 5.936], "face": "(10-10)", "cells_in_the_ending": 1, "outer_planes_before_relaxing": "Ge, GeN at 0.7 Å, N₄ at 1.3 Å, Ge at 1.8 Å (the cut goes through a plane of Ge₂, and leaves it partly filled, with Ge)", "on_the_relaxed_bare_face": "each element's outermost atom lies at a depth of 0.0 Å for Ge and 0.1 Å for N", "hse06_gap_eV": 3.82, "r2scan_rvv10_gap_without_spin_orbit_coupling_eV": 2.77, "spin_orbit_coupling_included": true, "bare_ionisation_energy_eV": 6.6, "bare_electron_affinity_eV": 2.78}, "film": {"formula": "MoS2", "space_group": "P6_3/mmc", "lattice_lengths_A": [3.175, 3.175, 12.402], "face": "(0001)", "cells_in_the_ending": 1, "outer_planes_before_relaxing": "S, Mo at 1.6 Å", "on_the_relaxed_bare_face": "each element's outermost atom lies at a depth of 0.0 Å for S and 1.5 Å for Mo", "note": "The lattice lengths are the unstrained crystal's, and the bare levels the strained film's.", "hse06_gap_eV": 1.45, "r2scan_rvv10_gap_without_spin_orbit_coupling_eV": 1.01, "spin_orbit_coupling_included": true, "bare_ionisation_energy_eV": 5.75, "bare_electron_affinity_eV": 4.31}, "fit": "11 cells of MoS₂(0001) on 2 of Ge₃N₄(10-10), with [5-4-10] along [1-210], in 97.4 Å² and 300 atoms; the film is strained by +4.8% and −3.2% in the plane and +0.3% along its normal", "values": {"valence_offset_eV": 0.01, "conduction_offset_eV": -2.37, "work_of_separation_J_per_m2": 0.55, "shortest_distance_across_A": 2.41, "interface_dipole_eV": -0.84, "alignment": "between types I and II, as the two valence edges are nearly level"}, "standard_errors": {}, "definitions": {"valence_offset_eV": "The film's valence edge less the substrate's.", "conduction_offset_eV": "The film's conduction edge less the substrate's.", "work_of_separation_J_per_m2": "The energy to part the interface into two relaxed slabs, with the film still strained.", "shortest_distance_across_A": "The shortest distance between an atom of the substrate and one of the film.", "interface_dipole_eV": "How far joining raises the film's levels against the substrate's, from where a common vacuum level puts them."}, "search": ["the learned potential PET-MAD, with D3's dispersion, relaxed 32 placings, and has a work of separation of 0.65 J/m² for this one", "Ge₃N₄ ends, before relaxing and in one cell of its face, in Ge, GeN at 0.7 Å, N₄ at 1.3 Å, Ge at 1.8 Å (the cut goes through a plane of Ge₂, and leaves it partly filled, with Ge)", "MoS₂ ends, before relaxing and in one cell of its face, in S, Mo at 1.6 Å"], "other_endings": [], "bonding": "shortest distance across 2.41 Å (S–Ge, the film's atom first); contacts within 1.17 times their covalent radii and 0.7 Å of both atoms' shortest: S–Ge 2.1 per nm² at 2.41–2.48 Å", "structure": {"cell_A": [[0.0, 8.207, 0.0], [-11.871, 0.0, 0.0], [0.0, 0.0, 57.6]], "symbols": "Ge Ge N N N N N Ge Ge Ge Ge N N N N N N Ge Ge Ge Ge N N N N N Ge Ge Ge Ge N N N N N Ge Ge Ge Ge N N N N N N Ge Ge Ge Ge N N N N N Ge Ge Ge Ge N N N N N Ge Ge Ge Ge N N N N N N Ge Ge Ge Ge N N N N N Ge Ge Ge Ge N N N N N Ge Ge Ge Ge N N N N N N Ge Ge Ge Ge N N N N N Ge Ge Ge Ge N N N N N Ge Ge Ge Ge N N N N N N Ge Ge Ge Ge N N N N N Ge Ge Ge Ge N N N N N Ge Ge Ge Ge N N N N N N Ge Ge Ge Ge N N N N N Ge Ge S Mo S S Mo S S Mo S S Mo S S Mo S S Mo S S Mo S S Mo S S Mo S S Mo S S Mo S S Mo S S Mo S S Mo S S Mo S S Mo S S Mo S S Mo S S Mo S S Mo S S Mo S S Mo S S Mo S S Mo S S Mo S S Mo S S Mo S S Mo S S Mo S S Mo S S Mo S S Mo S S Mo S S Mo S S Mo S S Mo S S Mo S S Mo S S Mo S S Mo S S Mo S S Mo S S Mo S S Mo S", "substrate_atoms": 168, "positions_from_the_learned_potential_A": [[-0.08, 0.8, 6.7], [-3.19, 2.47, 7.4], [-4.22, 1.06, 6.85], [-1.42, 1.73, 7.33], [-3.68, 4.08, 7.06], [-5.83, 7.28, 7.28], [-2.79, 6.63, 7.68], [-4.12, 7.74, 7.94], [-1.19, 6.83, 8.51], [-1.25, 1.7, 9.25], [-3.12, 4.95, 8.52], [-1.34, 5.16, 9.23], [-2.87, 2.53, 9.35], [-4.24, 0.0, 9.72], [-1.21, 8.18, 9.75], [-5.73, 2.6, 9.75], [-4.37, 5.28, 9.9], [-0.03, 4.37, 10.23], [-4.21, 1.73, 10.3], [-4.18, 6.82, 10.88], [-1.2, 7.85, 11.53], [-5.68, 6.89, 11.94], [-2.71, 6.92, 11.96], [-0.37, 4.1, 12.06], [-4.32, 1.78, 12.13], [-1.35, 1.23, 12.45], [-0.0, 2.44, 12.74], [-0.0, 5.53, 13.16], [-2.97, 1.42, 13.32], [-2.97, 6.54, 13.75], [-4.32, 5.33, 14.04], [-1.35, 5.88, 14.36], [-3.34, 8.21, 14.43], [-5.68, 2.81, 14.52], [-2.71, 2.78, 14.54], [-4.17, 3.77, 15.0], [-1.21, 2.71, 15.6], [-1.21, 5.83, 16.19], [-2.97, 0.25, 16.21], [-1.35, 1.1, 16.48], [-2.71, 6.72, 16.78], [-4.17, 4.1, 16.8], [-1.2, 4.1, 16.8], [-5.68, 6.72, 16.81], [-4.32, 1.1, 17.11], [-0.0, 0.25, 17.38], [-4.17, 5.83, 17.41], [-4.17, 2.71, 17.99], [-1.21, 3.77, 18.6], [-5.68, 2.78, 19.05], [-2.71, 2.81, 19.07], [-0.37, 0.0, 19.17], [-4.32, 5.88, 19.24], [-1.35, 5.33, 19.56], [-0.0, 6.54, 19.85], [-0.0, 1.42, 20.27], [-2.97, 5.53, 20.43], [-2.97, 2.44, 20.85], [-4.32, 1.23, 21.14], [-1.35, 1.78, 21.46], [-3.34, 4.1, 21.53], [-5.68, 6.92, 21.63], [-2.71, 6.89, 21.65], [-4.17, 7.85, 22.08], [-1.22, 6.81, 22.71], [-1.23, 1.74, 23.31], [-3.0, 4.37, 23.37], [-1.41, 5.27, 23.7], [-2.77, 2.6, 23.83], [-4.19, 8.18, 23.85], [-1.28, 0.0, 23.86], [-5.84, 2.54, 24.26], [-4.3, 5.18, 24.38], [-0.14, 4.93, 25.07], [-4.22, 1.7, 24.41], [-4.17, 6.85, 25.12], [-1.2, 7.74, 25.63], [-5.79, 6.63, 25.92], [-2.88, 7.29, 26.36], [-0.57, 4.08, 26.59], [-4.4, 1.71, 26.27], [-1.3, 1.08, 26.65], [-0.17, 2.43, 26.22], [-3.06, 0.82, 27.03], [-6.01, 0.8, 6.7], [-9.12, 2.47, 7.4], [-10.16, 1.06, 6.85], [-7.36, 1.73, 7.33], [-9.62, 4.08, 7.06], [-11.76, 7.28, 7.28], [-8.73, 6.63, 7.68], [-10.06, 7.74, 7.94], [-7.12, 6.83, 8.51], [-7.19, 1.7, 9.25], [-9.06, 4.95, 8.52], [-7.27, 5.16, 9.23], [-8.8, 2.53, 9.35], [-10.17, 0.0, 9.72], [-7.15, 8.18, 9.75], [-11.66, 2.6, 9.75], [-10.31, 5.28, 9.9], [-5.96, 4.37, 10.23], [-10.14, 1.73, 10.3], [-10.12, 6.82, 10.88], [-7.14, 7.85, 11.53], [-11.61, 6.89, 11.94], [-8.64, 6.92, 11.96], [-6.31, 4.1, 12.06], [-10.26, 1.78, 12.13], [-7.29, 1.23, 12.45], [-5.94, 2.44, 12.74], [-5.94, 5.53, 13.16], [-8.9, 1.42, 13.32], [-8.9, 6.54, 13.75], [-10.26, 5.33, 14.04], [-7.29, 5.88, 14.36], [-9.28, 8.21, 14.43], [-11.61, 2.81, 14.52], [-8.64, 2.78, 14.54], [-10.11, 3.77, 15.0], [-7.14, 2.71, 15.6], [-7.14, 5.83, 16.19], [-8.9, 0.25, 16.21], [-7.29, 1.1, 16.48], [-8.64, 6.72, 16.78], [-10.1, 4.1, 16.8], [-7.14, 4.1, 16.8], [-11.61, 6.72, 16.81], [-10.26, 1.1, 17.11], [-5.94, 0.25, 17.38], [-10.11, 5.83, 17.41], [-10.11, 2.71, 17.99], [-7.14, 3.77, 18.6], [-11.61, 2.78, 19.05], [-8.64, 2.81, 19.07], [-6.31, 0.0, 19.17], [-10.26, 5.88, 19.24], [-7.29, 5.33, 19.56], [-5.94, 6.54, 19.85], [-5.94, 1.42, 20.27], [-8.9, 5.53, 20.43], [-8.9, 2.44, 20.85], [-10.26, 1.23, 21.14], [-7.29, 1.78, 21.46], [-9.28, 4.1, 21.53], [-11.61, 6.92, 21.63], [-8.64, 6.89, 21.65], [-10.11, 7.85, 22.07], [-7.15, 6.8, 22.71], [-7.17, 1.73, 23.3], [-8.93, 4.36, 23.36], [-7.34, 5.27, 23.7], [-8.7, 2.6, 23.83], [-10.12, 8.18, 23.83], [-7.21, 0.0, 23.84], [-11.76, 2.54, 24.26], [-10.25, 5.17, 24.33], [-6.08, 4.93, 25.09], [-10.14, 1.69, 24.41], [-10.11, 6.83, 25.07], [-7.14, 7.73, 25.61], [-11.72, 6.63, 25.89], [-8.8, 7.21, 26.28], [-6.57, 4.06, 26.59], [-10.31, 1.67, 26.27], [-7.28, 1.05, 26.66], [-6.17, 2.41, 26.2], [-9.05, 0.68, 27.05], [-9.84, 1.55, 50.9], [-8.4, 2.77, 49.35], [-9.84, 1.55, 47.8], [-8.41, 2.73, 44.75], [-9.85, 1.51, 43.2], [-8.41, 2.73, 41.65], [-9.85, 1.51, 38.53], [-8.41, 2.73, 36.98], [-9.85, 1.51, 35.43], [-8.42, 2.75, 32.4], [-9.85, 1.54, 30.87], [-8.41, 2.74, 29.3], [-0.13, 3.79, 50.9], [-10.56, 5.01, 49.35], [-0.13, 3.79, 47.8], [-10.57, 4.97, 44.75], [-0.14, 3.75, 43.2], [-10.57, 4.97, 41.65], [-0.14, 3.75, 38.53], [-10.57, 4.97, 36.98], [-0.14, 3.75, 35.43], [-10.58, 4.98, 32.38], [-0.15, 3.75, 30.84], [-10.59, 4.96, 29.27], [-10.92, 6.77, 50.9], [-9.48, 7.99, 49.35], [-10.92, 6.77, 47.8], [-9.49, 7.95, 44.75], [-10.93, 6.73, 43.2], [-9.49, 7.95, 41.65], [-10.93, 6.73, 38.53], [-9.49, 7.95, 36.98], [-10.93, 6.73, 35.43], [-9.5, 7.95, 32.37], [-10.95, 6.72, 30.82], [-9.47, 8.03, 29.3], [-3.37, 3.04, 50.9], [-1.93, 4.26, 49.35], [-3.37, 3.04, 47.8], [-1.94, 4.22, 44.75], [-3.38, 3.0, 43.2], [-1.94, 4.22, 41.65], [-3.38, 3.0, 38.53], [-1.94, 4.22, 36.98], [-3.38, 3.0, 35.43], [-1.95, 4.21, 32.41], [-3.39, 3.0, 30.85], [-1.96, 4.22, 29.29], [-2.29, 6.02, 50.9], [-0.85, 7.24, 49.35], [-2.29, 6.03, 47.8], [-0.86, 7.21, 44.75], [-2.3, 5.99, 43.2], [-0.86, 7.21, 41.65], [-2.3, 5.99, 38.53], [-0.86, 7.21, 36.98], [-2.3, 5.99, 35.43], [-0.85, 7.19, 32.4], [-2.32, 5.97, 30.86], [-0.88, 7.17, 29.29], [-1.21, 0.8, 50.9], [-11.64, 2.02, 49.35], [-1.21, 0.8, 47.8], [-11.65, 1.98, 44.75], [-1.22, 0.76, 43.2], [-11.65, 1.98, 41.65], [-1.22, 0.76, 38.53], [-11.65, 1.99, 36.98], [-1.22, 0.76, 35.43], [-11.66, 1.98, 32.41], [-1.2, 0.74, 30.85], [-11.65, 1.99, 29.32], [-6.6, 2.29, 50.9], [-5.17, 3.51, 49.35], [-6.61, 2.3, 47.8], [-5.18, 3.48, 44.75], [-6.61, 2.26, 43.2], [-5.18, 3.48, 41.65], [-6.62, 2.26, 38.53], [-5.18, 3.48, 36.98], [-6.62, 2.26, 35.43], [-5.18, 3.47, 32.41], [-6.61, 2.25, 30.85], [-5.18, 3.47, 29.3], [-5.53, 5.28, 50.9], [-4.09, 6.5, 49.35], [-5.53, 5.28, 47.8], [-4.1, 6.46, 44.75], [-5.54, 5.24, 43.2], [-4.1, 6.46, 41.65], [-5.54, 5.24, 38.53], [-4.1, 6.46, 36.98], [-5.54, 5.24, 35.43], [-4.11, 6.43, 32.43], [-5.55, 5.22, 30.85], [-4.12, 6.43, 29.32], [-4.45, 0.06, 50.9], [-3.01, 1.28, 49.35], [-4.45, 0.06, 47.8], [-3.02, 1.24, 44.75], [-4.46, 0.02, 43.2], [-3.02, 1.24, 41.65], [-4.46, 0.02, 38.53], [-3.02, 1.24, 36.98], [-4.46, 0.02, 35.43], [-3.01, 1.23, 32.41], [-4.47, 8.18, 30.89], [-3.05, 1.18, 29.38], [-8.76, 4.53, 50.9], [-7.32, 5.75, 49.35], [-8.76, 4.53, 47.8], [-7.33, 5.71, 44.75], [-8.77, 4.49, 43.2], [-7.33, 5.71, 41.65], [-8.77, 4.49, 38.53], [-7.33, 5.72, 36.98], [-8.77, 4.5, 35.43], [-7.35, 5.72, 32.39], [-8.78, 4.51, 30.83], [-7.33, 5.71, 29.28], [-7.68, 7.52, 50.9], [-6.25, 0.53, 49.35], [-7.68, 7.52, 47.8], [-6.25, 0.49, 44.75], [-7.69, 7.48, 43.2], [-6.26, 0.49, 41.65], [-7.69, 7.48, 38.53], [-6.26, 0.49, 36.98], [-7.69, 7.48, 35.43], [-6.27, 0.48, 32.42], [-7.67, 7.48, 30.83], [-6.21, 0.47, 29.33]], "relaxed_positions_A": [[-0.08, 0.8, 6.7], [-3.19, 2.47, 7.4], [-4.22, 1.06, 6.85], [-1.42, 1.73, 7.33], [-3.68, 4.08, 7.06], [-5.83, 7.28, 7.28], [-2.79, 6.63, 7.68], [-4.12, 7.74, 7.94], [-1.19, 6.83, 8.51], [-1.25, 1.7, 9.25], [-3.12, 4.95, 8.52], [-1.34, 5.16, 9.23], [-2.87, 2.53, 9.35], [-4.24, 0.0, 9.72], [-1.21, 8.18, 9.75], [-5.73, 2.6, 9.75], [-4.37, 5.28, 9.9], [-0.03, 4.37, 10.23], [-4.21, 1.73, 10.3], [-4.18, 6.82, 10.88], [-1.2, 7.85, 11.53], [-5.68, 6.89, 11.94], [-2.71, 6.92, 11.96], [-0.37, 4.1, 12.06], [-4.32, 1.78, 12.13], [-1.35, 1.23, 12.45], [-0.0, 2.44, 12.74], [-0.0, 5.53, 13.16], [-2.97, 1.42, 13.32], [-2.97, 6.54, 13.75], [-4.32, 5.33, 14.04], [-1.35, 5.88, 14.36], [-3.34, 8.21, 14.43], [-5.68, 2.81, 14.52], [-2.71, 2.78, 14.54], [-4.17, 3.77, 15.0], [-1.21, 2.71, 15.6], [-1.21, 5.83, 16.19], [-2.97, 0.25, 16.21], [-1.35, 1.1, 16.48], [-2.71, 6.72, 16.78], [-4.17, 4.1, 16.8], [-1.2, 4.1, 16.8], [-5.68, 6.72, 16.81], [-4.32, 1.1, 17.11], [-0.0, 0.25, 17.38], [-4.17, 5.83, 17.41], [-4.17, 2.71, 17.99], [-1.21, 3.77, 18.6], [-5.68, 2.78, 19.05], [-2.71, 2.81, 19.07], [-0.37, 0.0, 19.17], [-4.32, 5.88, 19.24], [-1.35, 5.33, 19.56], [-0.0, 6.54, 19.85], [-0.0, 1.42, 20.27], [-2.97, 5.53, 20.43], [-2.97, 2.44, 20.85], [-4.32, 1.23, 21.14], [-1.35, 1.78, 21.46], [-3.34, 4.1, 21.53], [-5.68, 6.92, 21.63], [-2.71, 6.89, 21.65], [-4.17, 7.85, 22.08], [-1.22, 6.81, 22.71], [-1.24, 1.73, 23.3], [-3.01, 4.37, 23.37], [-1.43, 5.28, 23.73], [-2.77, 2.6, 23.84], [-4.17, 8.18, 23.86], [-1.26, -0.0, 23.87], [-5.85, 2.53, 24.27], [-4.31, 5.17, 24.38], [-0.15, 4.93, 25.07], [-4.22, 1.7, 24.4], [-4.16, 6.83, 25.12], [-1.18, 7.73, 25.64], [-5.78, 6.62, 25.95], [-2.87, 7.29, 26.35], [-0.62, 4.07, 26.59], [-4.42, 1.71, 26.27], [-1.3, 1.07, 26.66], [-0.2, 2.42, 26.2], [-3.07, 0.82, 26.98], [-6.01, 0.8, 6.7], [-9.12, 2.47, 7.4], [-10.16, 1.06, 6.85], [-7.36, 1.73, 7.33], [-9.62, 4.08, 7.06], [-11.76, 7.28, 7.28], [-8.73, 6.63, 7.68], [-10.06, 7.74, 7.94], [-7.12, 6.83, 8.51], [-7.19, 1.7, 9.25], [-9.06, 4.95, 8.52], [-7.27, 5.16, 9.23], [-8.8, 2.53, 9.35], [-10.17, 0.0, 9.72], [-7.15, 8.18, 9.75], [-11.66, 2.6, 9.75], [-10.31, 5.28, 9.9], [-5.96, 4.37, 10.23], [-10.14, 1.73, 10.3], [-10.12, 6.82, 10.88], [-7.14, 7.85, 11.53], [-11.61, 6.89, 11.94], [-8.64, 6.92, 11.96], [-6.31, 4.1, 12.06], [-10.26, 1.78, 12.13], [-7.29, 1.23, 12.45], [-5.94, 2.44, 12.74], [-5.94, 5.53, 13.16], [-8.9, 1.42, 13.32], [-8.9, 6.54, 13.75], [-10.26, 5.33, 14.04], [-7.29, 5.88, 14.36], [-9.28, 8.21, 14.43], [-11.61, 2.81, 14.52], [-8.64, 2.78, 14.54], [-10.11, 3.77, 15.0], [-7.14, 2.71, 15.6], [-7.14, 5.83, 16.19], [-8.9, 0.25, 16.21], [-7.29, 1.1, 16.48], [-8.64, 6.72, 16.78], [-10.1, 4.1, 16.8], [-7.14, 4.1, 16.8], [-11.61, 6.72, 16.81], [-10.26, 1.1, 17.11], [-5.94, 0.25, 17.38], [-10.11, 5.83, 17.41], [-10.11, 2.71, 17.99], [-7.14, 3.77, 18.6], [-11.61, 2.78, 19.05], [-8.64, 2.81, 19.07], [-6.31, 0.0, 19.17], [-10.26, 5.88, 19.24], [-7.29, 5.33, 19.56], [-5.94, 6.54, 19.85], [-5.94, 1.42, 20.27], [-8.9, 5.53, 20.43], [-8.9, 2.44, 20.85], [-10.26, 1.23, 21.14], [-7.29, 1.78, 21.46], [-9.28, 4.1, 21.53], [-11.61, 6.92, 21.63], [-8.64, 6.89, 21.65], [-10.11, 7.85, 22.07], [-7.15, 6.8, 22.71], [-7.18, 1.73, 23.29], [-8.94, 4.36, 23.36], [-7.36, 5.28, 23.73], [-8.7, 2.6, 23.84], [-10.1, 8.18, 23.84], [-7.18, -0.0, 23.85], [-11.77, 2.53, 24.26], [-10.27, 5.16, 24.33], [-6.09, 4.93, 25.09], [-10.14, 1.69, 24.4], [-10.1, 6.81, 25.07], [-7.13, 7.71, 25.62], [-11.71, 6.62, 25.92], [-8.79, 7.19, 26.28], [-6.63, 4.06, 26.58], [-10.33, 1.67, 26.28], [-7.3, 1.04, 26.65], [-6.2, 2.42, 26.19], [-9.05, 0.67, 26.98], [-9.84, 1.64, 50.95], [-8.4, 2.86, 49.4], [-9.84, 1.64, 47.85], [-8.41, 2.82, 44.8], [-9.85, 1.6, 43.25], [-8.41, 2.82, 41.7], [-9.85, 1.6, 38.58], [-8.41, 2.82, 37.03], [-9.85, 1.6, 35.48], [-8.4, 2.79, 32.38], [-9.84, 1.58, 30.85], [-8.39, 2.78, 29.29], [-0.13, 3.88, 50.95], [-10.56, 5.1, 49.4], [-0.13, 3.88, 47.85], [-10.57, 5.06, 44.8], [-0.14, 3.84, 43.25], [-10.57, 5.06, 41.7], [-0.14, 3.84, 38.58], [-10.57, 5.06, 37.03], [-0.14, 3.84, 35.48], [-10.57, 5.01, 32.36], [-0.14, 3.79, 30.83], [-10.58, 4.99, 29.25], [-10.92, 6.86, 50.95], [-9.48, 8.08, 49.4], [-10.92, 6.86, 47.85], [-9.49, 8.04, 44.8], [-10.93, 6.82, 43.25], [-9.49, 8.04, 41.7], [-10.93, 6.82, 38.58], [-9.49, 8.04, 37.03], [-10.93, 6.82, 35.48], [-9.49, 7.98, 32.34], [-10.94, 6.75, 30.79], [-9.47, 8.06, 29.29], [-3.37, 3.13, 50.95], [-1.93, 4.35, 49.4], [-3.37, 3.13, 47.85], [-1.94, 4.31, 44.8], [-3.38, 3.09, 43.25], [-1.94, 4.31, 41.7], [-3.38, 3.09, 38.58], [-1.94, 4.31, 37.03], [-3.38, 3.09, 35.48], [-1.94, 4.25, 32.39], [-3.38, 3.04, 30.84], [-1.95, 4.25, 29.27], [-2.29, 6.11, 50.95], [-0.85, 7.33, 49.4], [-2.29, 6.12, 47.85], [-0.86, 7.3, 44.8], [-2.3, 6.08, 43.25], [-0.86, 7.3, 41.7], [-2.3, 6.08, 38.58], [-0.86, 7.3, 37.03], [-2.3, 6.08, 35.48], [-0.84, 7.22, 32.37], [-2.3, 6.01, 30.84], [-0.87, 7.22, 29.27], [-1.21, 0.89, 50.95], [-11.64, 2.11, 49.4], [-1.21, 0.89, 47.85], [-11.65, 2.07, 44.8], [-1.22, 0.85, 43.25], [-11.65, 2.07, 41.7], [-1.22, 0.85, 38.58], [-11.65, 2.08, 37.03], [-1.22, 0.86, 35.48], [-11.65, 2.03, 32.39], [-1.19, 0.78, 30.84], [-11.64, 2.03, 29.31], [-6.61, 2.38, 50.95], [-5.17, 3.6, 49.4], [-6.61, 2.39, 47.85], [-5.18, 3.57, 44.8], [-6.62, 2.35, 43.25], [-5.18, 3.57, 41.7], [-6.62, 2.35, 38.58], [-5.18, 3.57, 37.03], [-6.62, 2.35, 35.48], [-5.17, 3.5, 32.4], [-6.6, 2.28, 30.85], [-5.17, 3.5, 29.28], [-5.53, 5.37, 50.95], [-4.09, 6.59, 49.4], [-5.53, 5.37, 47.85], [-4.1, 6.55, 44.8], [-5.54, 5.33, 43.25], [-4.1, 6.55, 41.7], [-5.54, 5.33, 38.58], [-4.1, 6.55, 37.03], [-5.54, 5.33, 35.48], [-4.1, 6.45, 32.4], [-5.55, 5.26, 30.83], [-4.11, 6.47, 29.3], [-4.45, 0.15, 50.95], [-3.01, 1.37, 49.4], [-4.45, 0.15, 47.85], [-3.02, 1.33, 44.8], [-4.46, 0.11, 43.25], [-3.02, 1.33, 41.7], [-4.46, 0.11, 38.58], [-3.02, 1.33, 37.03], [-4.46, 0.11, 35.48], [-3.0, 1.26, 32.38], [-4.47, 8.22, 30.88], [-3.04, 1.22, 29.36], [-8.76, 4.62, 50.95], [-7.33, 5.84, 49.4], [-8.76, 4.62, 47.85], [-7.33, 5.8, 44.8], [-8.77, 4.58, 43.25], [-7.33, 5.81, 41.7], [-8.77, 4.59, 38.58], [-7.33, 5.81, 37.03], [-8.77, 4.59, 35.48], [-7.34, 5.75, 32.37], [-8.77, 4.55, 30.81], [-7.32, 5.75, 29.25], [-7.68, 7.61, 50.95], [-6.25, 0.62, 49.4], [-7.69, 7.61, 47.85], [-6.25, 0.58, 44.8], [-7.69, 7.57, 43.25], [-6.26, 0.58, 41.7], [-7.69, 7.57, 38.58], [-6.26, 0.58, 37.03], [-7.7, 7.57, 35.48], [-6.27, 0.51, 32.41], [-7.66, 7.51, 30.82], [-6.2, 0.51, 29.32]], "largest_force_eV_per_A": 0.041}, "notes_on_the_results": {"warnings": ["Alone, the slab of Ge₃N₄ has states deep in its gap, as a face that isn't fully reconstructed does. Its bare levels, the dipole and the work may therefore be far from a real surface's, and so may the line-up where the crystals hardly bond."]}, "run_times": ["structure search with the learned potential PET-MAD and D3 (300 atoms): 733 s on 16 vCPUs (AMD EPYC).", "r²SCAN+rVV10 potentials and edges of a bulk crystal in our DFT code, 2 runs (6 to 28 atoms): 5 to 26 s each on 16 vCPUs (AMD EPYC, Intel Xeon).", "HSE06 band edges of a bulk crystal in our DFT code (28 atoms): 16 s on 60 vCPUs (AMD EPYC).", "HSE06 band edges of a bulk crystal in our DFT code (6 atoms): 6 s on 16 vCPUs (AMD EPYC).", "r²SCAN+rVV10 relaxation of a slab in our DFT code, 3 runs (132 to 300 atoms): 171 to 1,771 s each on 16 vCPUs (AMD EPYC, Intel Xeon).", "r²SCAN+rVV10 single point of a slab in our DFT code (300 atoms): 424 s on 60 vCPUs (Intel Xeon).", "r²SCAN+rVV10 single point of a slab in our DFT code, 2 runs (132 to 168 atoms): 132 to 151 s each on 16 vCPUs (AMD EPYC, Intel Xeon)."]}